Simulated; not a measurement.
{"reaction": "AlCl3 + GeH3 → AlCl2 + GeH3Cl", "what": "Abstraction in the gas: GeH3 takes Cl from Al.", "about": "One reaction of two uncharged molecules in the gas. The first is a precursor for atomic layer or chemical vapour deposition, a fragment of one or the product of its earlier exchanges, and the other a co-reactant, etchant, by-product or radical that it may meet. Such reactions run where doses overlap, and are only analogues of those on a surface. The reaction was listed by rule, so the same pair may react faster in another way, and its molecules may never have been made. Each is taken as a monomer, though some, such as BH3 and many of Al's, dimerise. Formulas show which atoms are joined, and no multiple bonds.", "method": {"program": "PySCF 2.15.1, in Gaussian basis sets with density fitting. Elements beyond Kr have scalar-relativistic core potentials, and lighter ones no relativity.", "search": "The learned potential OrbMol-v2 searched each molecule's shapes, conformers and spins. It sought the path from random guesses with the bonds half made, and by drawing the free molecules together, and followed each saddle down on both sides. Isomers of one complex are taken to interconvert freely.", "structures": "The lowest few forms of each molecule and the lowest path's saddles were relaxed in ωB97X-D3(BJ), in def2-TZVP with def2-SVP on C and H. So were that path's intermediates, and the reactants' complex and the deepest one where the potential binds them by over 34 kJ/mol, in one whole spin. That functional also gave the harmonic vibrations (by finite differences), the dipoles, the Mayer bond orders and the Hirshfeld charges, whose free atoms are spherical, spin-restricted Hartree–Fock ones.", "energies": "Single points on those structures in def2-TZVPD, with no counterpoise correction. ωB97M-V is the main method, and each molecule has the spin that is lowest in it. Open shells are unrestricted, and so is a singlet saddle, pair's complex or molecule with a partly filled d shell, where ωB97X-D3(BJ) finds that lower. Those states were tested for stability only in that functional, from which the others start. The d⁰ molecules of Cr, Ru and Os were tested too, unless a doubt says otherwise, but are taken as open shells only where all four functionals prefer that by 8 kJ/mol or more, since exact exchange favours it. Other singlet molecules are restricted and untested. r²SCAN has no exact exchange, and usually puts barriers too low. Spin–orbit coupling is left out, but for the levels of free O, OH and halogen atoms, which are from separate first-order PBE0 runs in our DFT code.", "CCSD(T)": "On restricted Hartree–Fock orbitals with a frozen core, in def2-TZVPP, plus MP2's change on going to def2-QZVPP. It isn't extrapolated to a complete basis. Transition metals' outer s and p shells, and the d shells of Ga to Br and In to I, are correlated in these valence bases with no counterpoise correction, which overbinds their saddles and complexes (by up to 26 kJ/mol, or 39%, in a few tests in MP2).", "thermal_terms": "Ideal gases at 1 bar, of rigid rotors with unscaled harmonic vibrations, each in one conformer. The entropy of modes under about 100 cm⁻¹ is damped by Grimme's formula. All the methods share these terms.", "rates": "Transition-state theory from the free reactants over each saddle, with Eckart's tunnelling. That is in series with their meeting, as hard spheres 5 Å across, and with the products' parting, by detailed balance with such a meeting (or for a single product, with its falling apart at kT/h). They're forward rates, in the limit of high pressure, with any complex in a steady state. An error of 10 kJ/mol changes one eightfold at 300 °C. The shared entropies' error can be tenfold too, and isn't in the spread.", "starts": "The second search also started from like pairs' saddles."}, "known_errors": ["Against measurements on small molecules, ωB97M-V missed three of our five marks. Its reaction enthalpies are off by 7 kJ/mol on average (8%) in 27 cases with no transition metal, which passed, and by 20 (24%) in 14 with one, which missed. Its 16 rates of abstraction are off threefold on average, which passed. Its 12 other rates are off twentyfold, and their changes between like cases by 106%, which missed. The worst are its only two of transition metals: Ti(NMe2)4 with NH3 is ten million times too slow, for no known reason, and Fe(CO)4 with H2, which changes spin, 20,000 times too fast. Its 20 activation energies are off by 7 kJ/mol (42%), which missed. In that order CCSD(T), which lacks that Ti case, is off by 6%, 16%, elevenfold, eightfold and 21%. Four more cases have no calculated rate. Nearly all the rates are of silanes and germanes, and none is of Mo, W, Ru, Rh or Ir, nor of an exchange between centres, a silylation, an addition to an oxo or a transfer of O.", "In 47 random cases with a rate, most of them small, a separate search from other random starts gave one over ten times higher in 1 (2%), by 300,000 times, and over ten times lower in 2.", "DFT refines only the potential's lowest saddle for a stage, unless that fails. "], "molecules": {"AlCl3": {"spin": "singlet", "reacting_bonds": ["Al–Cl 2.07 Å, order 1.27"], "charges_e": ["Al +0.54"], "dipole_D": 0.0, "symmetry_number": 6}, "GeH3": {"spin": "doublet", "dipole_D": 0.02, "symmetry_number": 3}, "AlCl2": {"spin": "doublet", "charges_e": ["Al +0.41"], "dipole_D": 1.52, "symmetry_number": 2}, "GeH3Cl": {"spin": "singlet", "reacting_bonds": ["Ge–Cl 2.15 Å, order 1.01"], "charges_e": ["Ge +0.33"], "dipole_D": 2.04, "symmetry_number": 3}}, "reaction_enthalpy_at_298_K_kJ_mol": {"ωB97M-V": 81.3, "PW6B95-D3(BJ)": 67.3, "PBE0-D3(BJ)": 65.5, "r²SCAN-D4": 73.0, "CCSD(T)": 77.4, "range": "15.8 kJ/mol, 22% of their mean size", "signs": "agree"}, "of_which_zero_point_kJ_mol": 6.2, "reaction_entropy_at_298_K_J_mol_K": 10.5, "ωB97M-V_reaction_free_energy_at_1_bar_kJ_mol": {"100 °C": 77.3, "200 °C": 76.3, "300 °C": 75.4, "400 °C": 74.5}, "paths": [{"whole_spin": "doublet", "tries": 162, "path": "The lowest that one search found. A lower one may exist.", "another_search": "Those tries were in two searches, and the other's path is 0.6 powers of ten slower at 300 °C in ωB97M-V.", "stages": [{"saddle_between": "the reactants' complex and the products' complex, by descents in DFT", "imaginary_mode_cm-1": "163i", "enthalpy_over_the_free_reactants_at_298_K_kJ_mol": {"ωB97M-V": 67.0, "PW6B95-D3(BJ)": 45.0, "PBE0-D3(BJ)": 37.0, "r²SCAN-D4": 42.9, "CCSD(T)": 62.8, "range": "30.0 kJ/mol, 59% of their mean size", "signs": "agree"}, "of_which_zero_point_kJ_mol": 7.9, "entropy_at_298_K_J_mol_K": -143.6, "parting": ["Al–Cl 2.37 Å, order 0.56"], "forming": ["Ge–Cl 2.29 Å, order 0.69"], "other_bonds_between_the_two": ["Al–Ge 2.95 Å, order 0.40"], "charge_on_the_first_reactants_atoms_e": -0.21, "spin_on_them": 0.75, "structure_Å": "Al 0.00 0.00 0.00; Cl 2.08 -0.28 -0.15; Cl -0.80 -1.87 1.21; Cl -1.14 0.05 -1.77; Ge -1.33 -0.15 2.63; H -1.95 -1.07 3.70; H -0.06 0.51 3.17; H -2.39 0.75 2.01"}], "lowest_complexes_found": [{"what": "the reactants' complex", "enthalpy_over_the_free_reactants_at_298_K_kJ_mol": {"ωB97M-V": -32.9, "PW6B95-D3(BJ)": -47.3, "PBE0-D3(BJ)": -49.5, "r²SCAN-D4": -47.4, "range": "16.6 kJ/mol, 37% of their mean size", "signs": "agree"}, "entropy_at_298_K_J_mol_K": -132.1, "parting": ["Al–Cl 2.09 Å, order 1.19"], "forming": ["Ge–Cl 3.62 Å, order 0.04"], "other_bonds_between_the_two": ["Al–Ge 2.73 Å, order 0.43"], "charge_on_the_first_reactants_atoms_e": -0.21, "spin_on_them": 0.35}]}], "rates": {"°C": [100, 200, 300, 400], "log10_rate_constant_cm3_per_molecule_and_s": {"ωB97M-V": [-23.4, -21.2, -19.8, -18.8], "PW6B95-D3(BJ)": [-20.3, -18.8, -17.8, -17.1], "PBE0-D3(BJ)": [-19.2, -17.9, -17.1, -16.5], "r²SCAN-D4": [-20.0, -18.6, -17.6, -17.0], "CCSD(T)": [-22.8, -20.8, -19.4, -18.5], "range": [4.2, 3.3, 2.7, 2.3]}, "ωB97M-V_log10_chance_per_collision": [-13.9, -11.8, -10.4, -9.4], "ωB97M-V_limited_at_300_°C_by": "a saddle", "ωB97M-V_tunnelling_factor_at_the_highest_saddle": [1.0, 1.0, 1.0, 1.0]}, "run_times": ["search over shapes, conformers and spins, with the learned potential OrbMol-v2, 4 runs (3 to 5 atoms): 9 to 13 s each on 4 vCPUs (AMD EPYC, Intel Xeon).", "ωB97X-D3(BJ) relaxations and vibrations, and single points in four functionals, in PySCF, 4 runs (3 to 5 atoms): 32 to 82 s each on 4 vCPUs (AMD EPYC).", "search for a reaction's path, with the learned potential OrbMol-v2, 2 runs (8 atoms): 92 to 117 s each on 16 vCPUs (AMD EPYC, Intel Xeon).", "ωB97X-D3(BJ) saddle search and vibrations, and single points in four functionals, in PySCF, 2 runs (8 atoms): 1,488 to 1,738 s each on 8 vCPUs (AMD EPYC, Intel Xeon).", "ωB97X-D3(BJ) relaxation of a complex, its vibrations, and single points in four functionals, in PySCF, 2 runs (8 atoms): 333 to 574 s each on 8 vCPUs (AMD EPYC, Intel Xeon).", "CCSD(T) in a triple-zeta basis, and MP2 in that and a quadruple-zeta one, in PySCF, 2 runs (8 atoms): 1,662 to 2,989 s each on 16 vCPUs (AMD EPYC, Intel Xeon).", "CCSD(T) in a triple-zeta basis, and MP2 in that and a quadruple-zeta one, in PySCF, 4 runs (3 to 5 atoms): 41 to 82 s each on 4 vCPUs (AMD EPYC)."]}